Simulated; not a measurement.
{"series": "Thermal ALD on MnP-type RhSi(011) from Rh(acac)3", "what_changes": "the co-reactant", "about": "These values are gathered from the members' own records, and the series may have further members that aren't given here. A pair of members is compared in the methods that have both. The methods disagree on it if two put it in opposite orders, each by more than any stated margin, and it's otherwise too close to tell if one is within that margin. Signs are counted likewise. A percentage is null where the mean size is within the margin. Agreement between methods doesn't show that they're right.", "quantities": [{"quantity": "the lowest temperature at which the film grows, limited or not, in K"}, {"quantity": "the width of the film's window of self-limited growth up to 400 °C, in K (25 for each temperature in it)", "methods_and_checks": ["Our own mean-field simulations of thermal ALD on one face of the film, every 25 °C from 50 to 650 °C, with rate constants from plane-wave DFT: rev-vdW-DF2's structures and vibrations, and each functional's single points. Doses are 10 Pa of the precursor for 2 s and 100 Pa of each co-reactant for 10 s. optB88-vdW is close kin to rev-vdW-DF2, and RPBE has no dispersion, which can give a molecule a false barrier to landing. The model has only the film's own surface and buries free carbon only where a quantity says so, so it can miss the decomposition that ends a real window. It assumes that by-products never return, so that an uphill cycle can run, that a dose of Si or B limits itself, and that just one layer of a compound film can react in a cycle, and mixes freely. It also assumes that H and a co-reactant's own species don't crowd the precursor's, though in DFT's layers they do. Many windows rest on that, so a note gives rev-vdW-DF2's value with shared crowding where it differs. Each cycle has its own list of steps, whose choice can change a carbon-bearing precursor's growth hundreds of times, and decide whether there is any. A full layer can jam, since a step's products need their whole size in it, which can give a false lack of growth. Growth can be very sensitive to those sizes: making one residue 7% smaller cut one cycle's a hundredfold, and giving fragments that differ only in H their own sizes, in place of one, moved some onsets by over 200 K, in several functionals alike. Growth counts as the film's where it's near its composition, the precursor doesn't go on depositing with its residues, and no one foreign solid stays favoured, with over one atom a nm² of its foreign elements on the face, through all the doses (in unlimited growth, the precursor's) of the last cycle, or of most of the last ones where they swing. One usually is after some dose, so a real film may be impure. Growth doesn't count as self-limited where a longer dose of the precursor, or of a co-reactant with Al or Zn, was found to raise the deposit steeply, to several layers. All four functionals put every checked deposition from a halide, a carbonyl or RuO4 too far uphill, by about half of its enthalpy's mean size, so a lack of growth, or etching, may be false even where they agree. This model missed our pass mark against published processes (70% of each outcome right, and temperatures within 50 K, better than guessing their median and 75% in order). So did an earlier version, whose cases guided its changes. It ran at its own doses, on flat faces, and is fitted to no case, but wasn't built blind to any. Growth counted, self-limited or not, at any temperature that the paper tried, unless one foreign solid stayed favoured. The figures are rev-vdW-DF2's. Its new cases are too few for a pass. Of 6 processes that grew the metal, it grew it in 3, but all of those are just old cases with one more dose. In 6 that grew an oxide or a nitride, it grew no metal, but nothing else either. For 7 precursors, its temperatures of decomposition were a mean 219 K from the published ones (42% of the absolute temperature; +162 K with its sign), or 120 K (23%; +40 K) if their carbon can become graphite, against 85 K for guessing their median. Many of the published ones are only upper bounds, and one is disputed. On the old cases, which are no test of the changes, it grew the metal in 19 of the 24 that did (RPBE in 4, and rev-vdW-DF2 in 2 if every adsorbate crowds every other), and wrongly in 3 of the 11 that didn't. It was off by 78 K (16%; +58 K) in 18 lowest reported temperatures of growth, against 47 K for guessing, and by 267 K (50%; +255 K) in 8 of decomposition, or 126 K (24%; +37 K) with graphite, against 86 K. Temperatures outside 50 to 650 °C count as those ends, and without graphite 9 of the 15 precursors didn't decompose below 650 °C. Most of the processes that grew the metal burn the ligands of Ru, Rh or Ir, and none confirms the model's growth from a chloride, or of a silicide or an aluminide. The model also missed our pass mark on published processes for Co, Cu, Ni, Pt, W and four nitrides, with no silicide or aluminide among them. They were listed beforehand, but the model was then changed after runs on closely related cycles, and a few weren't calculated. In rev-vdW-DF2 it grew the metal in 13 of 15 that did (7 if every adsorbate crowds every other, and 4 in RPBE), though two of those were only a Cu precursor's own decomposition. The count stayed at 13 until more of nitrogen's steps were added, which made it 14, but that came after these results had been seen, so the gain is no test. It grew the metal in just 2 of 12 more that had been set aside as poorer tests. It grew a conducting nitride in 2 of 10 that did, and only from 450 °C. Of 28 that gave an oxide, another nitride or nothing, it wrongly grew the conductor in 11 (4 with that crowding), and nothing in 14. With O₂ or O₃ as the only co-reactant, all 12 processes of Co, Cu, Ni and W really gave oxides, but it gave the metal in 7. It was off by a mean 122 K (23% of the absolute temperature; +89 K with its sign) in 11 lowest reported temperatures of growth, most of all on the nitrides, against 79 K for guessing their median. In 11 temperatures of decomposition, many only bounds and none on Cu or Ni, it was off by 264 K (51%; +264 K), or 135 K (26%; +84 K) with graphite, against 66 K. Those figures count as 650 °C the 2 that didn't grow below that, and the 7 that didn't decompose (1 with graphite)."], "members": [{"member": "Si2H6", "note": "Any metal from the precursor by itself grows at this compound face's rates, though it would soon cover the face, so such growth may be false. The precursor's carbon has no sink in the model's main runs, so any that stays shuts the face, and limits the growth by assumption. A lack of deposition by the precursor alone, or a window's upper end, is therefore no sign that it's stable. In the other limit, if its carbon can also become graphite with no barrier, which may be too easy, the precursor alone first goes on depositing at 375 °C in rev-vdW-DF2. Only bare C atoms and chains become graphite, so any other fragments can jam the face, and delay that by over 100 K. Growth counts as self-limited at 475 to 500 °C in rev-vdW-DF2, though it's unlimited at a lower temperature. Only thresholds tell the two apart, so it may still rise in step with the dose.", "rev-vdW-DF2": 0.0, "r²SCAN+rVV10": 0.0, "optB88-vdW": 0.0, "RPBE": 0.0}, {"member": "Si3H8", "note": "Any metal from the precursor by itself grows at this compound face's rates, though it would soon cover the face, so such growth may be false. The precursor's carbon has no sink in the model's main runs, so any that stays shuts the face, and limits the growth by assumption. A lack of deposition by the precursor alone, or a window's upper end, is therefore no sign that it's stable. In the other limit, if its carbon can also become graphite with no barrier, which may be too easy, the precursor alone first goes on depositing at 375 °C in rev-vdW-DF2. Only bare C atoms and chains become graphite, so any other fragments can jam the face, and delay that by over 100 K. Growth counts as self-limited at 475 to 500 °C in rev-vdW-DF2, though it's unlimited at a lower temperature. Only thresholds tell the two apart, so it may still rise in step with the dose.", "rev-vdW-DF2": 0.0, "r²SCAN+rVV10": 0.0, "optB88-vdW": 0.0, "RPBE": 0.0}, {"member": "SiCl4 and then H2", "note": "Any metal from the precursor by itself grows at this compound face's rates, though it would soon cover the face, so such growth may be false. The precursor's carbon has no sink in the model's main runs, so any that stays shuts the face, and limits the growth by assumption. A lack of deposition by the precursor alone, or a window's upper end, is therefore no sign that it's stable. In the other limit, if its carbon can also become graphite with no barrier, which may be too easy, the precursor alone first goes on depositing at 375 °C in rev-vdW-DF2. Only bare C atoms and chains become graphite, so any other fragments can jam the face, and delay that by over 100 K. Growth counts as self-limited at 475 to 500 °C in rev-vdW-DF2, though it's unlimited at a lower temperature. Only thresholds tell the two apart, so it may still rise in step with the dose.", "rev-vdW-DF2": 0.0, "r²SCAN+rVV10": 0.0, "optB88-vdW": 0.0, "RPBE": 0.0}, {"member": "SiH2Cl2", "note": "With shared crowding, 0 K. The precursor's own deposition leaves 25 K of rev-vdW-DF2's window if its carbon can also become graphite with no barrier. At 375 °C rev-vdW-DF2 favours solid SiO2 after Rh(acac)3, by 0.99 eV an atom. The model keeps such atoms on top, for another dose to remove, so a real film may be less pure, or that solid. At 475 to 500 °C in rev-vdW-DF2; 500 to 650 °C in r²SCAN+rVV10; 475 to 650 °C in optB88-vdW the deposit's ratio of Si to Rh is over an eighth off 1, so some or all of it is another silicide or the metal, though it counts as RhSi. Any metal from the precursor by itself grows at this compound face's rates, though it would soon cover the face, so such growth may be false. The precursor's carbon has no sink in the model's main runs, so any that stays shuts the face, and limits the growth by assumption. A lack of deposition by the precursor alone, or a window's upper end, is therefore no sign that it's stable. In the other limit, if its carbon can also become graphite with no barrier, which may be too easy, the precursor alone first goes on depositing at 375 °C in rev-vdW-DF2. Only bare C atoms and chains become graphite, so any other fragments can jam the face, and delay that by over 100 K. Growth counts as self-limited at 475 to 500 °C in rev-vdW-DF2, though it's unlimited at a lower temperature. Only thresholds tell the two apart, so it may still rise in step with the dose.", "rev-vdW-DF2": 50.0, "r²SCAN+rVV10": 0.0, "optB88-vdW": 50.0, "RPBE": 0.0}, {"member": "SiH2I2", "note": "At 475 to 500 °C in rev-vdW-DF2 the deposit's ratio of Si to Rh is over an eighth off 1, so some or all of it is another silicide or the metal, though it counts as RhSi. Any metal from the precursor by itself grows at this compound face's rates, though it would soon cover the face, so such growth may be false. The precursor's carbon has no sink in the model's main runs, so any that stays shuts the face, and limits the growth by assumption. A lack of deposition by the precursor alone, or a window's upper end, is therefore no sign that it's stable. In the other limit, if its carbon can also become graphite with no barrier, which may be too easy, the precursor alone first goes on depositing at 375 °C in rev-vdW-DF2. Only bare C atoms and chains become graphite, so any other fragments can jam the face, and delay that by over 100 K. Growth counts as self-limited at 475 to 500 °C in rev-vdW-DF2, though it's unlimited at a lower temperature. Only thresholds tell the two apart, so it may still rise in step with the dose.", "rev-vdW-DF2": 0.0, "r²SCAN+rVV10": 0.0, "optB88-vdW": 0.0, "RPBE": 0.0}, {"member": "SiH3CH3", "note": "At 475 to 500 °C in rev-vdW-DF2; 525 to 650 °C in r²SCAN+rVV10; 575 to 650 °C in optB88-vdW the deposit's ratio of Si to Rh is over an eighth off 1, so some or all of it is another silicide or the metal, though it counts as RhSi. Any metal from the precursor by itself grows at this compound face's rates, though it would soon cover the face, so such growth may be false. The precursor's carbon has no sink in the model's main runs, so any that stays shuts the face, and limits the growth by assumption. A lack of deposition by the precursor alone, or a window's upper end, is therefore no sign that it's stable. In the other limit, if its carbon can also become graphite with no barrier, which may be too easy, the precursor alone first goes on depositing at 375 °C in rev-vdW-DF2. Only bare C atoms and chains become graphite, so any other fragments can jam the face, and delay that by over 100 K. Growth counts as self-limited at 475 to 500 °C in rev-vdW-DF2, though it's unlimited at a lower temperature. Only thresholds tell the two apart, so it may still rise in step with the dose.", "rev-vdW-DF2": 0.0, "r²SCAN+rVV10": 0.0, "optB88-vdW": 0.0, "RPBE": 0.0}, {"member": "SiH3Cl", "note": "At 475 to 500 °C in rev-vdW-DF2 the deposit's ratio of Si to Rh is over an eighth off 1, so some or all of it is another silicide or the metal, though it counts as RhSi. Any metal from the precursor by itself grows at this compound face's rates, though it would soon cover the face, so such growth may be false. The precursor's carbon has no sink in the model's main runs, so any that stays shuts the face, and limits the growth by assumption. A lack of deposition by the precursor alone, or a window's upper end, is therefore no sign that it's stable. In the other limit, if its carbon can also become graphite with no barrier, which may be too easy, the precursor alone first goes on depositing at 375 °C in rev-vdW-DF2. Only bare C atoms and chains become graphite, so any other fragments can jam the face, and delay that by over 100 K. Growth counts as self-limited at 475 to 500 °C in rev-vdW-DF2, though it's unlimited at a lower temperature. Only thresholds tell the two apart, so it may still rise in step with the dose.", "rev-vdW-DF2": 0.0, "r²SCAN+rVV10": 0.0, "optB88-vdW": 0.0, "RPBE": 0.0}, {"member": "SiH3N(CH3)2", "note": "At 500 °C in rev-vdW-DF2 the deposit's ratio of Si to Rh is over an eighth off 1, so some or all of it is another silicide or the metal, though it counts as RhSi. Any metal from the precursor by itself grows at this compound face's rates, though it would soon cover the face, so such growth may be false. The precursor's carbon has no sink in the model's main runs, so any that stays shuts the face, and limits the growth by assumption. A lack of deposition by the precursor alone, or a window's upper end, is therefore no sign that it's stable. In the other limit, if its carbon can also become graphite with no barrier, which may be too easy, the precursor alone first goes on depositing at 375 °C in rev-vdW-DF2. Only bare C atoms and chains become graphite, so any other fragments can jam the face, and delay that by over 100 K. Growth counts as self-limited at 475 to 500 °C in rev-vdW-DF2, though it's unlimited at a lower temperature. Only thresholds tell the two apart, so it may still rise in step with the dose.", "rev-vdW-DF2": 0.0, "r²SCAN+rVV10": 0.0, "optB88-vdW": 0.0, "RPBE": 0.0}, {"member": "SiH4", "note": "Any metal from the precursor by itself grows at this compound face's rates, though it would soon cover the face, so such growth may be false. The precursor's carbon has no sink in the model's main runs, so any that stays shuts the face, and limits the growth by assumption. A lack of deposition by the precursor alone, or a window's upper end, is therefore no sign that it's stable. In the other limit, if its carbon can also become graphite with no barrier, which may be too easy, the precursor alone first goes on depositing at 375 °C in rev-vdW-DF2. Only bare C atoms and chains become graphite, so any other fragments can jam the face, and delay that by over 100 K. Growth counts as self-limited at 475 to 500 °C in rev-vdW-DF2, though it's unlimited at a lower temperature. Only thresholds tell the two apart, so it may still rise in step with the dose.", "rev-vdW-DF2": 0.0, "r²SCAN+rVV10": 0.0, "optB88-vdW": 0.0, "RPBE": 0.0}, {"member": "SiH4 and then H2", "note": "With shared crowding, 0 K. The precursor's own deposition leaves 0 K of rev-vdW-DF2's window if its carbon can also become graphite with no barrier. At 375 °C rev-vdW-DF2 favours solid SiO2 after Rh(acac)3, by 1.06 eV an atom; and SiO2 after SiH4, by 1.21 eV an atom. The model keeps such atoms on top, for another dose to remove, so a real film may be less pure, or that solid. At 375 and 475 to 500 °C in rev-vdW-DF2; 425 to 650 °C in r²SCAN+rVV10; 325 to 650 °C in optB88-vdW the deposit's ratio of Si to Rh is over an eighth off 1, so some or all of it is another silicide or the metal, though it counts as RhSi. Any metal from the precursor by itself grows at this compound face's rates, though it would soon cover the face, so such growth may be false. The precursor's carbon has no sink in the model's main runs, so any that stays shuts the face, and limits the growth by assumption. A lack of deposition by the precursor alone, or a window's upper end, is therefore no sign that it's stable. In the other limit, if its carbon can also become graphite with no barrier, which may be too easy, the precursor alone first goes on depositing at 375 °C in rev-vdW-DF2. Only bare C atoms and chains become graphite, so any other fragments can jam the face, and delay that by over 100 K. In rev-vdW-DF2 at 375 °C more of the metal goes into Rh3Si4 than into RhSi. It counts as the film because the whole deposit is within 9 at.% of its composition. Growth counts as self-limited at 475 to 500 °C in rev-vdW-DF2, though it's unlimited at a lower temperature. Only thresholds tell the two apart, so it may still rise in step with the dose.", "rev-vdW-DF2": 25.0, "r²SCAN+rVV10": 0.0, "optB88-vdW": 100.0, "RPBE": 0.0}, {"member": "SiHCl3 and then H2", "note": "At 450 °C in r²SCAN+rVV10 the deposit's ratio of Si to Rh is over an eighth off 1, so some or all of it is another silicide or the metal, though it counts as RhSi. Any metal from the precursor by itself grows at this compound face's rates, though it would soon cover the face, so such growth may be false. The precursor's carbon has no sink in the model's main runs, so any that stays shuts the face, and limits the growth by assumption. A lack of deposition by the precursor alone, or a window's upper end, is therefore no sign that it's stable. In the other limit, if its carbon can also become graphite with no barrier, which may be too easy, the precursor alone first goes on depositing at 375 °C in rev-vdW-DF2. Only bare C atoms and chains become graphite, so any other fragments can jam the face, and delay that by over 100 K. Growth counts as self-limited at 475 to 500 °C in rev-vdW-DF2, though it's unlimited at a lower temperature. Only thresholds tell the two apart, so it may still rise in step with the dose. In rev-vdW-DF2 at 375 to 400 °C a dose converts or removes nearly all of the main solid in the one layer within reach, so with a deeper reach it might go on.", "rev-vdW-DF2": 0.0, "r²SCAN+rVV10": 0.0, "optB88-vdW": 0.0, "RPBE": 0.0}]}]}